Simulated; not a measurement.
{"material": "amorphous Si₆₀Ta₄₀ oxynitride with 31% N", "family": "silicate, aluminate and oxynitride glasses", "design": {"Al": 0, "Mg": 0, "Sr": 0, "La": 0, "Y": 0, "Sc": 0, "Ta": 40, "Ti": 0, "nitrogen": 31}, "nominal_atomic_percent": {"Si": 20.66, "Ta": 13.77, "O": 45.25, "N": 20.33}, "method": "One small cell of this glass, which a learned potential quenched from the melt. r²SCAN in the DFT code relaxed the atoms without spin, in a cell whose volume the potential had set, and HSE06 was run on the result. A gap lies between a cell's highest filled and lowest empty levels at Γ, so tail and defect states count. The formation energy is from the elements' crystals and O₂ and N₂ molecules, with no correction. The quench is many orders of magnitude faster than any real melt's, and the glass has no hydrogen or pores, so a deposited film may be denser or lighter. This composition may crystallise, unmix or lose nitrogen when it is really melted.", "check_against_measurements": "None of these values has been checked against measurements.", "atoms_in_the_cell": {"N": 17, "O": 36, "Si": 17, "Ta": 11}, "shows_crystalline_order": false, "formation_energy_ev_per_atom": -2.199, "r2scan_gap_ev": 1.689, "hse06_gap_ev": 2.594, "relaxation": {"converged": true, "steps": 7, "energy_change_ev": -0.396, "largest_force_left_ev_per_angstrom": 0.054}, "structure_from_the_learned_potential": {"cubic_cell_side_angstrom": 10.5, "positions_angstrom": {"N": [[3.929, 1.426, 8.298], [3.208, 2.237, 5.585], [3.663, 7.142, 6.565], [8.148, 9.327, 2.042], [3.476, 4.317, 6.942], [10.003, 4.411, 7.438], [1.14, 8.88, 6.33], [0.434, 10.358, 1.207], [7.65, 9.051, 9.641], [5.585, 6.849, 4.07], [8.686, 6.622, 0.859], [3.977, 9.471, 5.459], [7.987, 0.33, 5.187], [10.425, 8.362, 9.89], [9.122, 6.975, 7.999], [2.598, 10.13, 10.429], [3.901, 5.759, 1.792]], "O": [[1.017, 6.82, 4.394], [8.574, 1.748, 7.611], [7.569, 5.653, 5.889], [1.992, 2.327, 1.233], [1.686, 2.73, 8.041], [10.496, 9.183, 3.917], [4.088, 0.435, 2.47], [2.709, 4.329, 10.182], [0.667, 0.002, 8.727], [9.171, 1.542, 2.987], [5.129, 9.978, 9.692], [10.304, 2.805, 9.834], [7.021, 1.307, 10.054], [0.909, 4.666, 1.967], [5.532, 1.269, 4.404], [3.111, 9.307, 8.07], [7.883, 3.741, 0.467], [2.548, 4.675, 4.186], [6.704, 1.939, 2.077], [0.275, 1.125, 6.483], [6.326, 5.906, 0.227], [4.085, 6.052, 8.974], [9.273, 7.579, 5.442], [1.54, 6.214, 7.845], [5.342, 3.357, 0.272], [0.938, 7.107, 1.566], [9.213, 9.651, 7.46], [5.545, 8.037, 1.672], [6.856, 7.944, 6.621], [6.719, 0.048, 7.662], [7.268, 5.141, 2.592], [1.929, 0.518, 3.607], [3.188, 7.67, 3.176], [7.554, 3.338, 4.596], [5.005, 4.183, 4.647], [0.171, 5.639, 9.912]], "Si": [[2.852, 8.717, 6.61], [9.061, 8.5, 8.807], [10.473, 5.798, 8.202], [0.352, 10.189, 7.156], [6.605, 10.428, 9.275], [4.614, 7.098, 2.634], [8.048, 0.427, 6.826], [3.139, 5.848, 7.633], [10.324, 6.953, 0.42], [3.156, 2.542, 7.362], [8.23, 6.999, 6.517], [0.923, 9.773, 10.178], [6.738, 2.53, 0.591], [3.678, 10.489, 9.077], [3.503, 3.913, 5.261], [0.252, 8.074, 5.036], [7.638, 5.259, 0.996]], "Ta": [[4.472, 5.06, 0.093], [7.302, 8.15, 0.9], [3.742, 0.684, 4.438], [10.285, 2.647, 7.858], [9.669, 10.275, 2.656], [5.203, 7.905, 5.647], [6.638, 5.014, 4.367], [1.993, 6.077, 2.92], [2.349, 0.571, 1.706], [7.378, 1.62, 3.912], [1.089, 3.752, 0.352]]}}, "structure_relaxed_by_dft": {"cubic_cell_side_angstrom": 10.5, "positions_angstrom": {"N": [[3.872, 1.467, 8.314], [3.247, 2.238, 5.521], [3.641, 7.143, 6.562], [8.191, 9.315, 2.044], [3.525, 4.307, 6.898], [9.876, 4.374, 7.53], [1.123, 8.864, 6.38], [0.456, 10.382, 1.215], [7.64, 9.054, 9.66], [5.537, 6.83, 4.107], [8.667, 6.639, 0.827], [3.967, 9.47, 5.473], [8.002, 0.345, 5.201], [10.421, 8.365, 9.889], [9.106, 6.957, 8.017], [2.598, 10.131, 10.424], [3.896, 5.79, 1.756]], "O": [[1.023, 6.838, 4.418], [8.559, 1.753, 7.627], [7.527, 5.631, 5.89], [2.126, 2.346, 1.28], [1.634, 2.785, 7.821], [10.48, 9.206, 3.983], [4.127, 0.433, 2.468], [2.728, 4.279, 10.096], [0.64, 0.072, 8.76], [9.105, 1.488, 2.928], [5.12, 9.978, 9.685], [10.403, 2.789, 9.904], [7.005, 1.31, 10.059], [0.94, 4.676, 1.994], [5.544, 1.192, 4.393], [3.11, 9.331, 8.064], [7.866, 3.761, 0.448], [2.635, 4.772, 4.177], [6.667, 2.019, 2.09], [0.232, 1.098, 6.476], [6.294, 5.921, 0.224], [4.048, 6.058, 8.961], [9.258, 7.528, 5.45], [1.516, 6.127, 7.815], [5.336, 3.382, 0.225], [0.898, 7.145, 1.6], [9.211, 9.634, 7.499], [5.58, 8.061, 1.717], [6.841, 7.913, 6.611], [6.706, 0.041, 7.656], [7.264, 5.196, 2.576], [1.94, 0.49, 3.58], [3.184, 7.699, 3.145], [7.617, 3.313, 4.626], [5.053, 4.116, 4.577], [0.184, 5.63, 9.94]], "Si": [[2.838, 8.713, 6.627], [9.047, 8.496, 8.818], [10.451, 5.753, 8.231], [0.34, 10.202, 7.191], [6.599, 10.436, 9.269], [4.617, 7.109, 2.622], [8.043, 0.448, 6.837], [3.134, 5.819, 7.603], [10.327, 6.958, 0.417], [3.147, 2.543, 7.307], [8.206, 6.968, 6.532], [0.927, 9.787, 10.187], [6.72, 2.54, 0.587], [3.675, 0.018, 9.074], [3.54, 3.915, 5.222], [0.234, 8.081, 5.077], [7.612, 5.272, 0.964]], "Ta": [[4.476, 5.072, 0.061], [7.323, 8.158, 0.924], [3.738, 0.66, 4.428], [10.27, 2.627, 7.942], [9.714, 10.269, 2.655], [5.183, 7.907, 5.639], [6.681, 4.95, 4.351], [1.986, 6.12, 2.935], [2.422, 0.566, 1.697], [7.371, 1.598, 3.929], [1.183, 3.732, 0.408]]}}, "run_times": ["a learned potential's quench at 7 K/ps in LAMMPS, 4 melts to a run, 4 runs (398 to 401 atoms): 2,813 to 4,245 s each on 4 vCPUs (AMD EPYC, Intel Xeon).", "a learned potential's quench of 6 small cells in LAMMPS (81 atoms): 158 s on 4 vCPUs (Intel Xeon).", "r²SCAN relaxation, 6 runs (76 to 84 atoms): 27 to 79 s each on 16 vCPUs (AMD EPYC, Intel Xeon).", "r²SCAN single point, 6 runs (76 to 84 atoms): 7 to 15 s each on 16 vCPUs (AMD EPYC, Intel Xeon).", "HSE06 single point, 6 runs (76 to 84 atoms): 20 to 32 s each on 16 vCPUs (AMD EPYC, Intel Xeon)."]}